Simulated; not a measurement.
{"property": "cleavage with guests", "host": "Mo", "host_structure": "bcc", "plane": "(1 0 0)", "guest": "Zn on Mo sites", "coverage": "2.52 per nm², which is 1 in 4 of the plane's own cells", "series": ["The cleavage of bcc Mo on (1 0 0), with guests on Mo sites, 1 in 4 cells", "The cleavage of bcc Mo on (1 0 0), with Zn on Mo sites"], "definition": "The guests lie in an ordered sheet at the cut. The work of separation is the energy to part the crystal at a cut, per unit area, and so is the sum of the two new faces' energies. The rigid one moves the two sides apart with no atom relaxed, and the traction is its slope with the opening. The relaxed work's change for each guest is the guest's energy on the new face less that in the crystal, which is the segregation energy in Rice and Wang's theory of embrittlement. A negative one weakens the crystal. The number of guests is fixed, as in a fast fracture, and every cell is neutral. The relaxed work takes them from their lowest form in the crystal to their lowest on a face, and the rigid one parts the crystal as it has relaxed around them. The rigid values are those of one cut. The cut one layer further along, or one that leaves the guests on the other half, can be weaker. Other defects of the same atoms in the crystal, such as an interstitial guest beside a vacancy, weren't searched, and may be lower. The z axis is the plane's normal, so a slab's upper face is (1 0 0).", "method": "r²SCAN in VASP 6.6.1 (a patched build), on 40 sites that are 15.8 Å thick, in a cell of 6.30 × 6.30 Å, with about 12.5 Å of vacuum once they're apart. The learned potential PET-MAD ranked the plane's cuts, of which r²SCAN's lowest was taken, and searched the clean faces for a reconstruction in this cell. It then relaxed the guest from the faces' outermost Mo sites, and from each sort of Mo site in the crystal, in 22 relaxations. r²SCAN relaxed the lowest forms, and every value and structure here is DFT's. In the crystal the plane's lattice and the cell's lean were held, and its height relaxed on the coarser mesh, so the traction at no opening isn't quite zero. The guest was given no moment of its own in its relaxations. In the guest's relaxations, the host's own atoms were given moments only on a face whose clean form has some. Proposed forms in which a layer peels off, or a whole dense plane of a clean face slides onto other sites, were left out, since in a metastable crystal they begin another phase. The slab's middle, with 8 of its atoms, was held as in the crystal. The rest was relaxed on 18 k-points, and the energy is on 49 k-points, with Methfessel–Paxton smearing of 0.16 eV and, where its faces differ, a dipole correction. A relaxation had that only if the slab has a gap and its two vacuum levels differ by over 1 eV. The closed cell has the same points in the plane, and its cut was opened by lengthening its third vector, with fewer points along that as it opens, which can move the curve's tail by up to 3% of the work. All values are from plane waves to 600 eV and the PAW datasets Mo_sv_GW and Zn_GW. Stresses were corrected for the basis's Pulay stress. Moments, parallel on each face, were tried on any d elements among the atoms that lose bonds. A magnetic state is given if it's over 4 meV lower, so where moments are just setting in, a traction can be too high by a few per cent of the peak. PBEsol, RPBE and r²SCAN+rVV10 repeated the key energies, and the traction at r²SCAN's peak, as single points on its structures, strained to their own lattices, but for r²SCAN+rVV10, which is on r²SCAN's. The other functionals had the starting moments of r²SCAN's magnetic states, and tried no others. Bader's charges are from critic2. Neighbours are listed out to 3.33 Å, or to 1.22 times the nearest one's distance if that is more, and gaps are those on the k-mesh. There is no spin–orbit coupling, zero-point motion or temperature.", "known_errors": "On the cases calculated so far, the main method missed its check against published measurements, most of them taken from abstracts or at second hand: against solutes' measured enthalpies of segregation to elements' surfaces, the sign was right in 63 of 69. The size was off by 85% (0.33 eV) at the median of 30, and typically 1.7 times the measured one, and the order was right in 87% of the pairs whose measurements differ by over 30%. In a few tests, a finer k-mesh, a thicker slab or single points in a second code, our DFT code, moved a guest's change in the relaxed work by about 0.01 eV, or under 1% of its cell's work. A harder search of 9 random cases moved none by over 0.01 eV. Those forms are included, but a face, or a guest on a site, may have a lower one too. The changes in the rigid work and the traction depend far more on the guest's form, and on how it lies to the cut: with N in AlN, two equally low forms give the first as 0.0 and −1.0 eV. ", "doubts": ["Some of these results are doubtful; see the notes after them."], "change_in_the_relaxed_work_eV_per_guest": {"r2SCAN": -1.93, "PBEsol": -1.99, "RPBE": -1.92, "r2SCAN+rVV10": -1.97}, "agreement_on_that_change": "The methods agree on the sign. They span 0.07 eV, or 4% of their mean size.", "change_in_the_relaxed_work_percent": {"r2SCAN": -11.4, "PBEsol": -11.5, "RPBE": -12.8, "r2SCAN+rVV10": -10.6}, "change_in_the_rigid_work_eV_per_guest": {"r2SCAN": -2.22, "PBEsol": -2.07, "RPBE": -2.07, "r2SCAN+rVV10": -2.26}, "change_in_the_peak_traction_percent": {"r2SCAN": -8.5, "PBEsol": -7.5, "RPBE": -9.0, "r2SCAN+rVV10": -8.3}, "agreement_on_the_traction's_change": "The methods agree on the sign. They span 1.5 percentage points, or 18% of their mean size.", "relaxed_work_of_separation_J_per_m2": {"with_guests": {"r2SCAN": 6.03, "PBEsol": 6.27, "RPBE": 5.19, "r2SCAN+rVV10": 6.69}, "clean": {"r2SCAN": 6.81, "PBEsol": 7.08, "RPBE": 5.96, "r2SCAN+rVV10": 7.48}}, "peak_traction_GPa": {"with_guests": {"r2SCAN": 39.2, "PBEsol": 39.1, "RPBE": 33.8, "r2SCAN+rVV10": 40.9}, "clean": {"r2SCAN": 42.9, "PBEsol": 42.2, "RPBE": 37.1, "r2SCAN+rVV10": 44.6}}, "cut": {"bonds_broken_in_the_cell": "16 Mo–Mo of 2.73 Å, 8 Mo–Mo of 3.15 Å", "outermost_atoms": "4 Mo on both faces", "gap_between_its_atomic_planes_ang": 1.58}, "perfect_crystal_r2SCAN": {"space_group": "Im-3m (229)", "conventional_cell_to_which_the_indices_refer": {"a_ang": 3.151}, "atoms": [{"element": "Mo", "neighbours_ang": "8 Mo at 2.729, 6 Mo at 3.151", "bader_charge_e": 0.0}]}, "guest_in_the_crystal_r2SCAN": {"distance_from_the_cut's_middle_ang": 0.79, "neighbours_ang": "8 Mo at 2.755, 2 Mo at 3.088, 4 Mo at 3.151", "bader_charge_e": -0.16, "expansion_along_the_normal_on_the_coarser_mesh_ang": -0.03, "that_on_the_finer_mesh_estimated_from_its_remaining_stress_ang": -0.05, "starts_on_the_coarser_mesh": [{"start": "one of the search's", "ended": "as the one given"}], "structure": {"cell_ang": [[6.303, 0.0, 0.0], [0.0, 6.303, 0.0], [0.0, 0.0, 15.731]], "atoms_ang": ["Mo 1.557 -1.557 0.797", "Mo 3.151 -3.151 2.301", "Mo 4.726 -4.726 3.931", "Mo 6.303 -6.303 5.500", "Mo 7.878 -7.878 7.079", "Mo 9.454 -9.454 8.668", "Mo 11.029 -11.029 10.227", "Mo 12.606 -12.606 11.794", "Mo 14.163 -14.163 13.362", "Mo 1.557 1.557 0.797", "Mo 3.151 0.000 2.363", "Mo 4.726 -1.577 3.931", "Mo 6.303 -3.151 5.508", "Mo 7.878 -4.728 7.079", "Mo 9.454 -6.303 8.650", "Mo 11.029 -7.879 10.227", "Mo 12.606 -9.454 11.796", "Mo 14.163 -11.048 13.362", "Mo 15.757 -12.606 14.945", "Mo 4.746 -1.557 0.797", "Mo 6.303 -3.151 2.363", "Mo 7.879 -4.726 3.931", "Mo 9.454 -6.303 5.508", "Mo 11.030 -7.878 7.079", "Mo 12.606 -9.454 8.650", "Mo 14.182 -11.029 10.227", "Mo 15.757 -12.606 11.796", "Mo 17.351 -14.163 13.362", "Mo 18.908 -15.757 14.945", "Mo 4.746 1.557 0.797", "Mo 6.303 0.000 2.365", "Mo 7.879 -1.577 3.931", "Mo 9.454 -3.151 5.491", "Mo 11.030 -4.728 7.079", "Mo 12.606 -6.303 8.659", "Mo 14.182 -7.879 10.227", "Mo 15.757 -9.454 11.857", "Mo 17.351 -11.048 13.362", "Mo 18.908 -12.606 14.945", "Zn 15.757 -15.757 14.945"]}}, "guest_on_a_face_r2SCAN": {"face": "upper", "height_over_the_host's_outermost_atom_ang": 0.18, "neighbours_ang": "4 Mo at 2.716, 1 Mo at 3.119, 2 Mo at 3.150, 2 Mo at 3.164", "bader_charge_e": -0.2, "work_function_eV": {"upper_face": 3.73, "lower_face": 3.98}, "starts_on_the_coarser_mesh": [{"start": "one of the search's", "ended": "as the one given"}], "structure": {"cell_ang": [[6.303, 0.0, 0.0], [0.0, 6.303, 0.0], [0.0, 0.0, 26.7]], "atoms_ang": ["Mo 1.744 -1.404 6.365", "Mo 3.138 -3.165 7.795", "Mo 4.729 -4.726 9.407", "Mo 6.299 -6.307 10.970", "Mo 7.879 -7.879 12.553", "Mo 9.454 -9.454 14.128", "Mo 11.029 -11.029 15.724", "Mo 12.605 -12.606 17.240", "Mo 14.169 -14.165 18.898", "Mo 1.403 1.403 6.364", "Mo 3.160 0.008 7.798", "Mo 4.724 -1.579 9.407", "Mo 6.302 -3.154 10.963", "Mo 7.879 -4.727 12.553", "Mo 9.454 -6.303 14.128", "Mo 11.030 -7.879 15.725", "Mo 12.608 -9.453 17.248", "Mo 14.167 -11.044 18.902", "Mo 15.763 -12.598 20.240", "Mo 4.553 -1.750 6.367", "Mo 6.311 -3.143 7.798", "Mo 7.875 -4.731 9.406", "Mo 9.452 -6.304 10.963", "Mo 11.030 -7.879 12.553", "Mo 12.606 -9.454 14.128", "Mo 14.185 -11.026 15.726", "Mo 15.759 -12.604 17.248", "Mo 17.346 -14.168 18.900", "Mo 18.916 -15.751 20.240", "Mo 4.899 1.744 6.365", "Mo 6.294 -0.009 7.800", "Mo 7.880 -1.574 9.407", "Mo 9.452 -3.154 10.957", "Mo 11.030 -4.727 12.553", "Mo 12.606 -6.303 14.128", "Mo 14.182 -7.880 15.724", "Mo 15.759 -9.453 17.305", "Mo 17.349 -11.042 18.898", "Mo 18.903 -12.611 20.223", "Zn 15.758 -15.756 20.423"]}}, "clean_slab_r2SCAN": {"work_function_eV": 3.97, "largest_move_from_the_crystal's_sites_ang": 0.27, "gain_over_the_plane's_own_cell_by_reconstructing_J_per_m2": 0.15}, "rigid_opening_with_guests_r2SCAN": {"columns": ["opening_ang", "energy_J_per_m2", "traction_GPa", "largest_moment_muB"], "rows": ["0 | 0.0 | 0.2 | –", "0.25 | 0.393 | 27.6 | –", "0.45 | 1.056 | 37.1 | –", "0.65 | 1.828 | 39.2 | –", "0.9 | 2.779 | 36.2 | –", "1.4 | 4.305 | 25.0 | –", "2.2 | 5.664 | 10.9 | 0.94", "apart | 6.679 | – | 1.08"]}, "rigid_opening_clean_r2SCAN": {"columns": ["opening_ang", "energy_J_per_m2", "traction_GPa", "largest_moment_muB"], "rows": ["0 | 0.0 | -0.46 | –", "0.25 | 0.418 | 31.0 | –", "0.45 | 1.153 | 40.9 | –", "0.65 | 2.0 | 42.9 | –", "0.9 | 3.052 | 40.6 | –", "1.4 | 4.792 | 29.3 | –", "2.2 | 6.391 | 12.4 | 0.62", "apart | 7.573 | – | 0.74"]}, "notes_on_the_results": {"doubts": ["From either of two starts, a single point for PBEsol's value kept under half the moments of the state that it repeats, so it may be another magnetic state's.", "From either of two starts, a single point for RPBE's value kept under half the moments of the state that it repeats, so it may be another magnetic state's.", "r²SCAN gave the host's atoms at the faces moments of up to 1.08 μB, though the crystal isn't a magnet. It tends to overstate metals' magnetism."]}, "run_times": ["r²SCAN relaxation of the crystal, in VASP (1 atoms): 178 s on 16 vCPUs (AMD EPYC).", "a search of cuts and their faces on the learned potential PET-MAD (10 atoms): 68 s on 16 vCPUs (Intel Xeon).", "r²SCAN relaxation of a slab, in VASP (10 atoms): 504 s on 16 vCPUs (AMD EPYC).", "r²SCAN trial of moments, in VASP (10 atoms): 2,384 s on 16 vCPUs (AMD EPYC).", "r²SCAN relaxation of a slab, from a shake, in VASP (10 atoms): 1,091 s on 16 vCPUs (AMD EPYC).", "a search of faces in a wider cell on the learned potential PET-MAD (40 atoms): 252 s on 16 vCPUs (Intel Xeon).", "r²SCAN relaxation of a slab, in VASP, 3 runs (40 atoms): 1,081 to 3,811 s each on 32 vCPUs (AMD EPYC).", "r²SCAN trial of moments, in VASP (40 atoms): 6,161 s on 32 vCPUs (AMD EPYC).", "r²SCAN relaxation of a slab, from a shake, in VASP (40 atoms): 6,433 s on 32 vCPUs (AMD EPYC).", "a search of a guest's sites on the learned potential PET-MAD (40 atoms): 61 s on 16 vCPUs (Intel Xeon).", "r²SCAN single point of the closed cell, in VASP, 3 runs (40 atoms): 1,000 to 1,833 s each on 32 vCPUs (AMD EPYC, Intel Xeon).", "r²SCAN single point of a slab, in VASP, 4 runs (40 atoms): 3,921 to 10,410 s each on 32 vCPUs (AMD EPYC, Intel Xeon).", "r²SCAN single point of a partly opened cut, in VASP, 12 runs (40 atoms): 1,321 to 7,059 s each on 32 vCPUs (AMD EPYC, Intel Xeon).", "PBEsol relaxation of the crystal, in VASP (1 atoms): 78 s on 16 vCPUs (AMD EPYC).", "PBEsol single point of the closed cell, in VASP, 2 runs (40 atoms): 855 to 2,635 s each on 32 vCPUs (Intel Xeon).", "PBEsol single point of a slab, in VASP, 6 runs (40 atoms): 1,854 to 3,926 s each on 32 vCPUs (AMD EPYC).", "PBEsol single point of a partly opened cut, in VASP, 2 runs (40 atoms): 907 to 1,218 s each on 32 vCPUs (AMD EPYC, Intel Xeon).", "RPBE relaxation of the crystal, in VASP (1 atoms): 36 s on 16 vCPUs (AMD EPYC).", "RPBE single point of the closed cell, in VASP, 2 runs (40 atoms): 942 to 968 s each on 32 vCPUs (Intel Xeon).", "RPBE single point of a slab, in VASP, 6 runs (40 atoms): 1,734 to 5,102 s each on 32 vCPUs (AMD EPYC, Intel Xeon).", "RPBE single point of a partly opened cut, in VASP, 2 runs (40 atoms): 847 to 1,353 s each on 32 vCPUs (AMD EPYC).", "r²SCAN+rVV10 single point of the closed cell, in VASP, 2 runs (40 atoms): 1,224 to 1,273 s each on 32 vCPUs (AMD EPYC).", "r²SCAN+rVV10 single point of a slab, in VASP, 4 runs (40 atoms): 1,966 to 4,082 s each on 32 vCPUs (AMD EPYC).", "r²SCAN+rVV10 single point of a partly opened cut, in VASP, 2 runs (40 atoms): 1,623 to 1,834 s each on 32 vCPUs (AMD EPYC).", "r²SCAN relaxation of the crystal with its guest, in VASP (40 atoms): 2,579 s on 32 vCPUs (Intel Xeon)."]}